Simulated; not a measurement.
{"material": "amorphous Al₄₅Si₃₁Sc₁₆La₈ oxide", "family": "silicate, aluminate and oxynitride glasses", "design": {"Al": 45, "Mg": 0, "Sr": 0, "La": 8, "Y": 0, "Sc": 16, "Ta": 0, "Ti": 0, "nitrogen": 0}, "nominal_atomic_percent": {"Al": 16.95, "Si": 11.68, "Sc": 6.03, "La": 3.01, "O": 62.34}, "method": "One small cell of this glass, which a learned potential quenched from the melt. r²SCAN in the DFT code relaxed the atoms without spin, in a cell whose volume the potential had set, and HSE06 was run on the result. A gap lies between a cell's highest filled and lowest empty levels at Γ, so tail and defect states count. The formation energy is from the elements' crystals and O₂ and N₂ molecules, with no correction. The quench is many orders of magnitude faster than any real melt's, and the glass has no hydrogen or pores, so a deposited film may be denser or lighter. This composition may crystallise or unmix when it is really melted.", "check_against_measurements": "None of these values has been checked against measurements.", "atoms_in_the_cell": {"Al": 14, "La": 2, "O": 50, "Sc": 4, "Si": 10}, "shows_crystalline_order": false, "formation_energy_ev_per_atom": -3.159, "r2scan_gap_ev": 4.577, "hse06_gap_ev": 5.746, "relaxation": {"converged": true, "steps": 7, "energy_change_ev": -0.112, "largest_force_left_ev_per_angstrom": 0.048}, "structure_from_the_learned_potential": {"cubic_cell_side_angstrom": 10.145, "positions_angstrom": {"Al": [[5.713, 3.517, 1.886], [7.969, 7.974, 8.682], [0.776, 4.044, 5.561], [0.447, 1.038, 5.392], [1.358, 9.48, 9.443], [3.338, 8.659, 1.475], [4.922, 6.337, 3.47], [5.84, 1.863, 4.843], [7.223, 7.219, 5.608], [7.814, 5.61, 2.882], [6.071, 5.688, 8.046], [8.047, 9.282, 1.355], [5.539, 0.409, 2.515], [2.838, 4.267, 2.247]], "La": [[2.636, 6.618, 6.994], [8.702, 1.983, 2.916]], "O": [[2.383, 4.208, 6.265], [4.086, 5.525, 4.821], [7.402, 2.771, 4.742], [3.961, 7.926, 3.232], [9.404, 6.119, 2.301], [6.93, 4.209, 7.745], [4.934, 0.114, 4.168], [2.172, 0.864, 10.058], [0.08, 0.173, 3.912], [1.318, 5.639, 8.773], [2.639, 3.539, 3.809], [0.568, 5.479, 4.64], [9.576, 7.674, 9.141], [2.076, 8.973, 7.9], [4.525, 7.525, 0.698], [7.181, 8.106, 0.235], [1.724, 5.663, 2.133], [1.923, 8.154, 0.339], [5.659, 2.829, 0.255], [9.706, 8.937, 1.734], [5.676, 2.112, 2.938], [1.965, 0.823, 6.147], [8.226, 2.194, 8.567], [2.163, 9.641, 2.424], [4.631, 2.906, 5.485], [4.561, 4.826, 2.315], [8.078, 8.725, 5.696], [5.652, 7.635, 4.879], [9.256, 4.754, 9.678], [9.144, 0.903, 6.398], [7.408, 4.1, 1.972], [0.237, 2.266, 1.411], [1.048, 3.0, 9.098], [4.509, 10.142, 1.177], [7.768, 9.715, 8.138], [6.358, 5.749, 9.847], [3.999, 0.628, 7.991], [7.115, 7.018, 7.442], [0.043, 2.661, 4.853], [7.961, 0.629, 0.43], [2.782, 3.075, 0.94], [10.085, 0.245, 9.093], [7.631, 5.901, 4.571], [6.407, 6.627, 2.29], [9.916, 4.146, 7.081], [4.447, 6.004, 7.74], [6.563, 0.854, 6.163], [7.143, 9.916, 2.674], [3.585, 8.893, 5.922], [0.867, 7.764, 3.659]], "Sc": [[8.126, 3.005, 6.584], [0.455, 6.653, 0.258], [4.18, 1.395, 9.846], [7.429, 3.772, 9.681]], "Si": [[1.441, 2.277, 0.367], [3.538, 3.993, 5.098], [8.602, 0.742, 9.116], [0.617, 6.226, 3.238], [7.836, 10.091, 6.46], [6.003, 6.992, 0.709], [2.95, 10.048, 7.009], [0.706, 9.206, 2.89], [4.502, 8.759, 4.581], [0.308, 4.36, 8.636]]}}, "structure_relaxed_by_dft": {"cubic_cell_side_angstrom": 10.145, "positions_angstrom": {"Al": [[5.719, 3.519, 1.892], [8.011, 7.967, 8.688], [0.8, 4.04, 5.551], [0.45, 1.032, 5.421], [1.307, 9.452, 9.445], [3.321, 8.682, 1.486], [4.907, 6.348, 3.472], [5.83, 1.851, 4.859], [7.23, 7.227, 5.6], [7.815, 5.622, 2.873], [6.079, 5.706, 8.05], [8.043, 9.283, 1.35], [5.538, 0.416, 2.5], [2.833, 4.249, 2.228]], "La": [[2.635, 6.63, 6.975], [8.711, 1.953, 2.934]], "O": [[2.4, 4.218, 6.251], [4.075, 5.529, 4.808], [7.413, 2.737, 4.802], [3.953, 7.933, 3.237], [9.395, 6.139, 2.278], [6.92, 4.213, 7.746], [4.903, 0.125, 4.141], [2.165, 0.833, 10.071], [0.08, 0.151, 3.956], [1.337, 5.602, 8.788], [2.627, 3.537, 3.796], [0.532, 5.452, 4.608], [9.628, 7.738, 9.179], [2.082, 8.97, 7.918], [4.524, 7.54, 0.704], [7.198, 8.082, 0.23], [1.701, 5.633, 2.111], [1.909, 8.142, 0.362], [5.655, 2.829, 0.263], [9.704, 9.012, 1.753], [5.735, 2.109, 2.945], [1.965, 0.837, 6.187], [8.212, 2.212, 8.566], [2.154, 9.665, 2.436], [4.642, 2.933, 5.472], [4.558, 4.817, 2.316], [8.114, 8.712, 5.679], [5.652, 7.646, 4.882], [9.251, 4.753, 9.659], [9.103, 0.919, 6.389], [7.412, 4.105, 1.986], [0.241, 2.262, 1.423], [1.029, 2.978, 9.105], [4.5, 0.013, 1.161], [7.782, 9.702, 8.129], [6.34, 5.746, 9.847], [4.003, 0.652, 8.01], [7.173, 6.999, 7.445], [0.037, 2.656, 4.877], [7.948, 0.624, 0.42], [2.784, 3.052, 0.917], [10.084, 0.288, 9.065], [7.616, 5.891, 4.571], [6.404, 6.637, 2.292], [9.932, 4.151, 7.077], [4.482, 6.109, 7.721], [6.508, 0.771, 6.148], [7.127, 9.881, 2.674], [3.597, 8.911, 5.934], [0.886, 7.749, 3.626]], "Sc": [[8.173, 3.004, 6.582], [0.502, 6.618, 0.233], [4.157, 1.423, 9.853], [7.42, 3.78, 9.673]], "Si": [[1.434, 2.25, 0.368], [3.532, 3.994, 5.07], [8.593, 0.75, 9.103], [0.607, 6.213, 3.217], [7.823, 10.07, 6.445], [5.995, 6.99, 0.712], [2.95, 10.047, 7.04], [0.705, 9.215, 2.906], [4.501, 8.773, 4.585], [0.307, 4.342, 8.639]]}}, "run_times": ["a learned potential's quench at 7 K/ps in LAMMPS, 4 melts to a run, 4 runs (401 atoms): 2,782 to 3,992 s each on 4 vCPUs (AMD EPYC, Intel Xeon).", "a learned potential's quench of 6 small cells in LAMMPS (77 atoms): 228 s on 4 vCPUs (AMD EPYC).", "r²SCAN relaxation, 6 runs (77 to 82 atoms): 24 to 110 s each on 16 vCPUs (Intel Xeon).", "r²SCAN single point, 6 runs (77 to 82 atoms): 9 to 15 s each on 16 vCPUs (Intel Xeon).", "HSE06 single point, 6 runs (77 to 82 atoms): 21 to 43 s each on 16 vCPUs (Intel Xeon)."]}